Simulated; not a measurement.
{"material": "R-3 ZnTiO₃(10-14) on F-43m InP(110)", "family": "junctions of semiconductors and insulators", "design": {"substrate": "InP", "film": "ZnTiO3", "fit": 1}, "method": "One abrupt interface between two stoichiometric slabs in vacuum, at 0 K, with the film strained to the substrate. Indices are on the axes of each space group's standard setting. Each crystal was relaxed beforehand in r²SCAN+rVV10 in VASP. The learned potential PET-MAD ranked its faces and endings, and with D3 chose the arrangement, and but for magnetic metals and some other magnets set the film's thinning and inner displacements and each slab's far face, which DFT holds as they are. r²SCAN+rVV10 in our DFT code (PAW, 480 eV, dipole correction) relaxed up to 6 Å on each side of the interface, and the same atoms of each slab alone, for up to three pairs of endings. The values are those of the pair with the highest work of separation less the cost of its two cuts, which is the potential's less what the bare slabs gain in DFT. Band edges are those of the unstrained bulk crystals in HSE06, plus any spin–orbit shift from r²SCAN in VASP, lined up by the atoms' potentials in each slab's middle, and followed to the interface along any field there.", "check_against_measurements": {"summary": "The valence offsets were compared with published measurements on 103 pairs, whatever face was measured, and the conduction offsets on 40, many of them derived from measured gaps. They were 0.91 and 0.93 eV off (root mean square). Half of the valence offsets were within 0.38 eV, but 19 missed by over 1 eV, and the worst by 3.9 eV. Sorted afterwards, those with a face that is said to be made neutral by a partly filled plane, or with a warning of a field, did no better than predicting no change, and those with a gap of over 6 eV were about 1.2 eV off. The work and the dipole are unchecked. About a fifth of the library was added after this comparison: most of its magnets, ordered alloys and semimetals, every crystal of over 24 atoms, and those with Pr, Nd or a noble gas.", "properties": {"valence offset": {"bar": "missed, with a mean error in a change of 0.92 eV, against a bar of 0.35 and 1.76 for predicting no change", "least_change_taken_as_resolved": "0.95 eV"}, "conduction offset": {"bar": "missed, with a mean error in a change of 0.70 eV, against a bar of 0.35 and 1.42 for predicting no change", "least_change_taken_as_resolved": "0.95 eV"}}}, "known_limit": "Our DFT code often warns that a k-mesh, which is shifted off Γ, lacks the crystal's symmetry. For 107 bulk crystals with that warning, the HSE06 gaps were within 0.1 eV of VASP's. Its effect on the slabs is untested.", "warnings": ["Nothing tests how far the two crystals would react in time, or whether this interface could be grown. Other faces, endings or oxygen contents can give very different values."], "caution": "Some of these results are doubtful; see the notes after them.", "substrate": {"formula": "InP", "space_group": "F-43m", "lattice_lengths_A": [5.886, 5.886, 5.886], "face": "(110)", "cells_in_the_ending": 1, "outer_planes_before_relaxing": "InP, InP at 2.1 Å", "on_the_relaxed_bare_face": "each element's outermost atom lies at a depth of 0.0 Å for P and 0.7 Å for In", "hse06_gap_eV": 1.38, "r2scan_rvv10_gap_without_spin_orbit_coupling_eV": 1.06, "spin_orbit_coupling_included": true, "bare_ionisation_energy_eV": 5.61, "bare_electron_affinity_eV": 4.23}, "film": {"formula": "ZnTiO3", "space_group": "R-3", "lattice_lengths_A": [5.069, 5.069, 13.822], "face": "(10-14)", "cells_in_the_ending": 1, "outer_planes_before_relaxing": "O, O₂ at 0.7 Å, ZnTi at 1.1 Å, ZnTi at 1.5 Å (the cut goes through a plane of O₂, and leaves it partly filled, with O)", "on_the_relaxed_bare_face": "each element's outermost atom lies at a depth of 0.0 Å for O, 1.0 Å for Ti and 1.2 Å for Zn", "note": "The lattice lengths are the unstrained crystal's, and the bare levels the strained film's.", "hse06_gap_eV": 4.76, "r2scan_rvv10_gap_without_spin_orbit_coupling_eV": 3.45, "spin_orbit_coupling_included": true, "bare_ionisation_energy_eV": 8.41, "bare_electron_affinity_eV": 3.65}, "fit": "2 cells of ZnTiO₃(10-14) on 3 of InP(110), with [20-2-1] along [1-1-2], in 73.5 Å² and 206 atoms; the film is strained by +0.5% and −3.2% in the plane and +2.2% along its normal", "values": {"valence_offset_eV": -2.36, "conduction_offset_eV": 1.01, "work_of_separation_J_per_m2": 0.38, "shortest_distance_across_A": 1.68, "interface_dipole_eV": 0.43, "alignment": "straddling (type I), with the lower conduction edge in InP and the higher valence edge in InP"}, "standard_errors": {}, "definitions": {"valence_offset_eV": "The film's valence edge less the substrate's.", "conduction_offset_eV": "The film's conduction edge less the substrate's.", "work_of_separation_J_per_m2": "The energy to part the interface into two relaxed slabs, with the film still strained.", "shortest_distance_across_A": "The shortest distance between an atom of the substrate and one of the film.", "interface_dipole_eV": "How far joining raises the film's levels against the substrate's, from where a common vacuum level puts them."}, "search": ["the learned potential PET-MAD, with D3's dispersion, relaxed 32 placings, and has a work of separation of 0.74 J/m² for this one", "InP ends, before relaxing and in one cell of its face, in InP, InP at 2.1 Å", "ZnTiO₃ ends, before relaxing and in one cell of its face, in O, O₂ at 0.7 Å, ZnTi at 1.1 Å, ZnTi at 1.5 Å (the cut goes through a plane of O₂, and leaves it partly filled, with O)"], "other_endings": [], "bonding": "shortest distance across 1.68 Å (O–P, the film's atom first); contacts within 1.17 times their covalent radii and 0.7 Å of both atoms' shortest: O–P 1.4 per nm² at 1.68 Å, O–In 4.1 per nm² at 2.17–2.25 Å, Zn–P 1.4 per nm² at 2.46 Å, Ti–P 1.4 per nm² at 2.63 Å", "structure": {"cell_A": [[4.162, 5.886, 0.0], [-8.324, 5.886, 0.0], [0.0, 0.0, 56.0]], "symbols": "In P In P In P In P In P In P In P In P In P In P In P In P In P In P In P In P In P In P In P In P In P In P In P In P In P In P In P In P In P In P In P In P In P O O O Ti Zn Zn Ti O O O O O O Ti Zn Zn Ti O O O O O O Ti Zn Zn Ti O O O O O O Ti Zn Zn Ti O O O O O O Ti Zn Zn Ti O O O O O O Ti Zn Zn Ti O O O O O O Ti Zn Zn Ti O O O O O O Ti Zn Zn Ti O O O O O O Ti Zn Zn Ti O O O O O O Ti Zn Zn Ti O O O O O O Ti Zn Zn Ti O O O O O O Ti Zn Zn Ti O O O O O O Ti Zn Zn Ti O O O O O O Ti Zn Zn Ti O O O", "substrate_atoms": 66, "positions_from_the_learned_potential_A": [[-4.16, 5.47, 7.87], [-2.08, 10.12, 7.21], [-2.08, 8.82, 9.43], [-4.16, 7.35, 9.53], [-4.16, 5.87, 11.63], [-2.08, 10.27, 11.57], [-2.08, 8.83, 13.67], [-4.16, 7.36, 13.67], [-4.16, 5.89, 15.75], [-2.08, 10.3, 15.75], [-2.08, 8.83, 17.84], [-4.16, 7.36, 17.84], [-4.16, 5.89, 19.92], [-2.08, 10.3, 19.92], [-2.08, 8.83, 22.0], [-4.16, 7.36, 22.0], [-4.15, 5.83, 24.04], [-2.11, 10.29, 24.12], [-2.11, 8.8, 26.18], [-4.16, 7.28, 26.15], [-4.1, 5.84, 28.21], [-2.2, 10.3, 28.3], [-4.16, 11.35, 7.87], [2.08, 4.23, 7.21], [-6.24, 8.82, 9.43], [0.0, 1.47, 9.53], [-4.16, 11.75, 11.63], [2.08, 4.38, 11.57], [2.08, 2.94, 13.67], [0.0, 1.47, 13.67], [0.0, 0.0, 15.75], [2.08, 4.41, 15.75], [2.08, 2.94, 17.84], [0.0, 1.47, 17.84], [0.0, 0.0, 19.92], [2.08, 4.41, 19.92], [2.08, 2.94, 22.0], [0.0, 1.47, 22.0], [4.13, 5.88, 24.05], [2.07, 4.41, 24.05], [-6.22, 8.71, 26.02], [-0.06, 1.53, 26.11], [3.99, 5.75, 27.94], [2.12, 4.16, 28.09], [-0.0, 5.47, 7.87], [-2.08, 4.23, 7.21], [-2.08, 2.93, 9.43], [0.0, 7.35, 9.53], [0.0, 5.87, 11.63], [-2.08, 4.38, 11.57], [-2.08, 2.94, 13.67], [-0.0, 7.36, 13.67], [0.0, 5.89, 15.75], [-2.08, 4.41, 15.75], [-2.08, 2.94, 17.84], [-0.0, 7.36, 17.84], [0.0, 5.89, 19.92], [-2.08, 4.41, 19.92], [-2.08, 2.94, 22.0], [-0.0, 7.36, 22.0], [-0.0, 5.9, 24.05], [-2.06, 4.41, 24.12], [-2.1, 3.02, 26.26], [0.01, 7.44, 26.12], [0.12, 5.65, 27.84], [-2.04, 4.45, 28.42], [-3.62, 7.41, 48.79], [-2.83, 10.1, 48.13], [-1.96, 4.98, 48.1], [-0.07, 5.97, 47.84], [-2.21, 3.12, 47.63], [-1.26, 9.27, 47.25], [-3.03, 6.33, 47.47], [-1.31, 7.35, 47.29], [-4.62, 5.28, 47.06], [-3.82, 8.01, 46.31], [-3.43, 3.17, 46.04], [-2.63, 5.81, 45.4], [-1.8, 9.68, 45.27], [-4.17, 4.83, 45.05], [-2.12, 7.76, 44.91], [-0.89, 5.09, 44.71], [-2.94, 2.18, 44.56], [-5.33, 6.12, 44.34], [-0.34, 7.07, 44.25], [-3.72, 3.81, 43.55], [-3.28, 7.82, 43.3], [-2.51, 10.44, 42.61], [-1.67, 5.52, 42.55], [0.09, 6.51, 42.27], [-1.95, 3.6, 42.17], [-4.92, 3.84, 41.91], [-2.8, 6.82, 41.8], [-1.04, 7.81, 41.53], [-4.36, 5.83, 41.47], [-3.59, 8.45, 40.78], [-3.13, 3.63, 40.52], [-2.36, 6.25, 39.84], [-5.68, 4.27, 39.77], [-3.92, 5.25, 39.5], [-1.8, 8.23, 39.39], [-0.6, 5.53, 39.13], [-2.65, 2.62, 39.03], [-5.05, 6.55, 38.76], [-0.05, 7.52, 38.69], [-3.44, 4.25, 38.01], [-2.97, 8.26, 37.75], [-6.36, 4.99, 37.06], [-1.37, 5.96, 37.0], [0.4, 6.94, 36.73], [-1.64, 4.04, 36.62], [-4.61, 4.28, 36.36], [-2.5, 7.25, 36.25], [-0.73, 8.24, 35.98], [-4.05, 6.26, 35.92], [-3.24, 8.89, 35.21], [-2.85, 4.07, 34.94], [-2.06, 6.68, 34.25], [-5.4, 4.71, 34.16], [-3.6, 5.68, 33.99], [-1.5, 8.66, 33.9], [-0.31, 5.95, 33.6], [-2.37, 3.06, 33.45], [-4.75, 7.03, 33.23], [0.21, 7.94, 33.13], [-3.15, 4.71, 32.43], [-2.74, 8.74, 32.18], [-6.09, 5.53, 31.44], [-1.2, 6.39, 31.31], [0.63, 7.33, 31.18], [-1.52, 4.48, 30.79], [-4.45, 4.61, 31.01], [-2.25, 7.8, 30.73], [-0.5, 8.66, 30.43], [-3.81, 6.79, 30.19], [-2.83, 9.47, 29.61], [0.54, 4.46, 48.79], [1.33, 7.15, 48.13], [-6.12, 7.93, 48.1], [-4.23, 8.91, 47.84], [-6.37, 6.06, 47.63], [2.9, 6.33, 47.25], [1.13, 3.39, 47.47], [2.85, 4.41, 47.29], [-0.46, 2.33, 47.06], [0.35, 5.07, 46.31], [-7.59, 6.11, 46.04], [1.54, 2.87, 45.4], [2.36, 6.74, 45.27], [-0.0, 1.89, 45.05], [2.04, 4.81, 44.91], [-5.05, 8.03, 44.71], [-7.11, 5.12, 44.56], [-1.16, 3.17, 44.34], [-4.51, 10.02, 44.25], [0.45, 0.87, 43.55], [0.88, 4.88, 43.3], [1.65, 7.5, 42.61], [-5.83, 8.46, 42.55], [-4.07, 9.45, 42.27], [-6.11, 6.54, 42.17], [-0.76, 0.9, 41.91], [1.36, 3.88, 41.8], [3.12, 4.86, 41.53], [-0.2, 2.88, 41.47], [0.57, 5.51, 40.78], [-7.29, 6.57, 40.52], [1.81, 3.3, 39.84], [-1.52, 1.32, 39.77], [0.25, 2.31, 39.5], [2.36, 5.29, 39.39], [-4.77, 8.47, 39.13], [-6.81, 5.56, 39.03], [-0.88, 3.61, 38.76], [-4.21, 10.46, 38.69], [0.73, 1.31, 38.01], [1.19, 5.31, 37.75], [-2.2, 2.05, 37.06], [-5.53, 8.9, 37.0], [-3.76, 9.89, 36.73], [-5.81, 6.98, 36.62], [-0.45, 1.33, 36.36], [1.67, 4.31, 36.25], [3.43, 5.3, 35.98], [0.11, 3.32, 35.92], [0.88, 5.93, 35.21], [-7.01, 7.0, 34.98], [2.11, 3.74, 34.25], [-1.23, 1.75, 34.14], [0.51, 2.79, 33.98], [2.58, 5.73, 33.84], [-4.46, 8.93, 33.69], [-6.52, 6.04, 33.52], [-0.62, 4.05, 33.26], [-3.95, 10.94, 33.07], [1.08, 1.76, 32.48], [1.46, 5.76, 32.14], [-2.01, 2.54, 31.46], [-5.22, 9.39, 31.21], [-3.58, 10.47, 31.22], [-5.36, 7.45, 31.29], [-0.24, 1.82, 31.02], [1.74, 4.68, 30.59], [3.85, 5.92, 30.27], [0.31, 3.65, 30.56], [1.04, 6.35, 29.71]], "relaxed_positions_A": [[-4.16, 5.47, 7.87], [-2.08, 10.12, 7.21], [-2.08, 8.82, 9.43], [-4.16, 7.35, 9.53], [-4.16, 5.87, 11.63], [-2.08, 10.27, 11.57], [-2.08, 8.83, 13.67], [-4.16, 7.36, 13.67], [-4.16, 5.89, 15.75], [-2.08, 10.3, 15.75], [-2.08, 8.83, 17.84], [-4.16, 7.36, 17.84], [-4.16, 5.89, 19.92], [-2.08, 10.3, 19.92], [-2.08, 8.83, 22.0], [-4.16, 7.36, 22.0], [-4.13, 5.84, 24.05], [-2.08, 10.3, 24.1], [-2.08, 8.84, 26.19], [-4.11, 7.28, 26.15], [-4.09, 5.85, 28.24], [-2.16, 10.36, 28.28], [-4.16, 11.35, 7.87], [2.08, 4.23, 7.21], [-6.24, 8.82, 9.43], [0.0, 1.47, 9.53], [-4.16, 11.75, 11.63], [2.08, 4.38, 11.57], [2.08, 2.94, 13.67], [0.0, 1.47, 13.67], [0.0, 0.0, 15.75], [2.08, 4.41, 15.75], [2.08, 2.94, 17.84], [0.0, 1.47, 17.84], [0.0, 0.0, 19.92], [2.08, 4.41, 19.92], [2.08, 2.94, 22.0], [0.0, 1.47, 22.0], [4.14, 5.87, 24.06], [2.07, 4.4, 24.06], [-6.2, 8.68, 26.01], [-0.04, 1.5, 26.12], [3.99, 5.74, 28.0], [2.12, 4.12, 28.09], [-0.0, 5.47, 7.87], [-2.08, 4.23, 7.21], [-2.08, 2.93, 9.43], [0.0, 7.35, 9.53], [0.0, 5.87, 11.63], [-2.08, 4.38, 11.57], [-2.08, 2.94, 13.67], [0.0, 7.36, 13.67], [0.0, 5.89, 15.75], [-2.08, 4.41, 15.75], [-2.08, 2.94, 17.84], [0.0, 7.36, 17.84], [0.0, 5.89, 19.92], [-2.08, 4.41, 19.92], [-2.08, 2.94, 22.0], [0.0, 7.36, 22.0], [0.0, 5.91, 24.08], [-2.05, 4.4, 24.11], [-2.07, 3.03, 26.3], [0.03, 7.43, 26.14], [0.12, 5.63, 27.88], [-2.04, 4.42, 28.47], [-3.65, 7.42, 48.81], [-2.87, 10.11, 48.16], [-2.0, 5.0, 48.13], [-0.11, 5.98, 47.86], [-2.24, 3.13, 47.66], [-1.29, 9.28, 47.27], [-3.07, 6.35, 47.5], [-1.34, 7.36, 47.32], [-4.65, 5.29, 47.09], [-3.85, 8.02, 46.33], [-3.46, 3.18, 46.06], [-2.66, 5.83, 45.42], [-1.84, 9.69, 45.29], [-4.2, 4.84, 45.08], [-2.15, 7.77, 44.94], [-0.92, 5.1, 44.74], [-2.98, 2.19, 44.59], [-5.36, 6.13, 44.36], [-0.38, 7.09, 44.27], [-3.75, 3.83, 43.57], [-3.32, 7.84, 43.32], [-2.54, 10.46, 42.64], [-1.71, 5.54, 42.57], [0.06, 6.52, 42.3], [-1.99, 3.61, 42.19], [-4.95, 3.85, 41.93], [-2.84, 6.83, 41.83], [-1.07, 7.82, 41.56], [-4.4, 5.84, 41.49], [-3.62, 8.46, 40.81], [-3.16, 3.64, 40.55], [-2.39, 6.26, 39.86], [-5.72, 4.28, 39.8], [-3.95, 5.27, 39.53], [-1.83, 8.25, 39.42], [-0.64, 5.54, 39.16], [-2.68, 2.64, 39.05], [-5.08, 6.57, 38.78], [-0.08, 7.53, 38.72], [-3.47, 4.27, 38.03], [-3.01, 8.27, 37.77], [-6.4, 5.01, 37.09], [-1.4, 5.97, 37.02], [0.37, 6.96, 36.75], [-1.68, 4.05, 36.64], [-4.65, 4.29, 36.38], [-2.53, 7.27, 36.28], [-0.76, 8.25, 36.01], [-4.09, 6.27, 35.95], [-3.28, 8.9, 35.27], [-2.89, 4.07, 35.0], [-2.09, 6.7, 34.3], [-5.42, 4.72, 34.2], [-3.63, 5.69, 34.0], [-1.51, 8.68, 33.89], [-0.35, 5.96, 33.61], [-2.4, 3.07, 33.48], [-4.76, 7.06, 33.24], [0.19, 7.93, 33.15], [-3.18, 4.7, 32.46], [-2.7, 8.77, 32.21], [-6.07, 5.54, 31.46], [-1.21, 6.37, 31.35], [0.61, 7.32, 31.19], [-1.53, 4.46, 30.88], [-4.42, 4.61, 30.97], [-2.23, 7.84, 30.73], [-0.48, 8.65, 30.4], [-3.8, 6.89, 30.13], [-2.78, 9.52, 29.6], [0.51, 4.48, 48.81], [1.29, 7.17, 48.16], [-6.16, 7.94, 48.13], [-4.27, 8.92, 47.86], [-6.4, 6.07, 47.66], [2.87, 6.34, 47.27], [1.09, 3.4, 47.5], [2.82, 4.42, 47.32], [-0.49, 2.35, 47.09], [0.31, 5.08, 46.33], [-7.62, 6.13, 46.06], [1.5, 2.88, 45.42], [2.33, 6.75, 45.29], [-0.04, 1.9, 45.08], [2.01, 4.83, 44.94], [-5.08, 8.04, 44.74], [-7.14, 5.13, 44.59], [-1.2, 3.19, 44.36], [-4.54, 10.03, 44.27], [0.41, 0.88, 43.57], [0.85, 4.89, 43.32], [1.62, 7.51, 42.64], [-5.87, 8.48, 42.57], [-4.1, 9.46, 42.3], [-6.15, 6.56, 42.19], [-0.79, 0.91, 41.93], [1.32, 3.89, 41.83], [3.09, 4.88, 41.56], [-0.23, 2.9, 41.49], [0.54, 5.52, 40.81], [-7.32, 6.58, 40.55], [1.77, 3.32, 39.86], [-1.55, 1.34, 39.8], [0.21, 2.32, 39.53], [2.33, 5.3, 39.42], [-4.8, 8.49, 39.16], [-6.85, 5.58, 39.05], [-0.92, 3.62, 38.78], [-4.24, 10.47, 38.72], [0.69, 1.32, 38.03], [1.15, 5.33, 37.77], [-2.24, 2.06, 37.09], [-5.56, 8.91, 37.02], [-3.8, 9.9, 36.75], [-5.84, 6.99, 36.64], [-0.48, 1.35, 36.38], [1.63, 4.32, 36.28], [3.4, 5.31, 36.01], [0.07, 3.33, 35.95], [0.84, 5.95, 35.26], [-7.03, 7.02, 35.01], [2.07, 3.77, 34.3], [-1.26, 1.75, 34.2], [0.49, 2.77, 34.0], [2.58, 5.74, 33.84], [-4.49, 8.96, 33.71], [-6.56, 6.04, 33.51], [-0.65, 4.06, 33.28], [-3.97, 10.9, 33.14], [1.04, 1.76, 32.5], [1.44, 5.74, 32.17], [-2.02, 2.53, 31.5], [-5.24, 9.38, 31.25], [-3.55, 10.42, 31.21], [-5.33, 7.43, 31.29], [-0.26, 1.8, 31.02], [1.73, 4.66, 30.64], [3.85, 5.92, 30.24], [0.3, 3.63, 30.56], [1.06, 6.32, 29.71]], "largest_force_eV_per_A": 0.072}, "notes_on_the_results": {"warnings": ["ZnTiO₃'s bare levels, and so the dipole, are those of its partly filled plane, and may be far from a real surface's. So may the line-up, where the crystals hardly bond.", "The joined cell has next to no gap in r²SCAN, so the offsets depend on how the states there are filled."]}, "run_times": ["structure search with the learned potential PET-MAD and D3 (206 atoms): 542 s on 16 vCPUs (AMD EPYC).", "r²SCAN+rVV10 potentials and edges of a bulk crystal in our DFT code, 2 runs (2 to 10 atoms): 10 to 13 s each on 16 vCPUs (AMD EPYC, Intel Xeon).", "HSE06 band edges of a bulk crystal in our DFT code, 2 runs (2 to 10 atoms): 10 to 19 s each on 16 vCPUs (AMD EPYC, Intel Xeon).", "r²SCAN+rVV10 relaxation of a slab in our DFT code, 3 runs (66 to 206 atoms): 35 to 495 s each on 16 vCPUs (AMD EPYC).", "r²SCAN+rVV10 single point of a slab in our DFT code, 3 runs (66 to 206 atoms): 38 to 332 s each on 16 vCPUs (AMD EPYC)."]}